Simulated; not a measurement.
{"property": "wetting of a surface by a metal: the energies of its first pseudomorphic layers", "metal": "Os", "substrate": "bare θ-TaN(0001), ending in Ta", "series": ["Whole layers on bare θ-TaN(0001), ending in Ta, by the metal", "Whole layers of Os, by the substrate"], "slab": "The slab was cut from the bulk crystal, with 7 atomic layers, and Ta outermost on both sides. The lowest 3 are held at the bulk's places. Its cell has 7 atoms. θ-TaN has the structure of WC, and isn't the usual hexagonal phase, ε. Barrier films are mostly cubic or amorphous.", "method": "Plane-wave PAW DFT, with a dipole correction, a 16×16 k-mesh and 0.15 eV of Gaussian smearing, from which the energies are extrapolated to none. r²SCAN+rVV10 (cutoff 570 eV) chose the structures. PBEsol (510 eV), rev-vdW-DF2 (510 eV) and RPBE (510 eV) relaxed those again wherever they give a value, with no wider search. All are on r²SCAN+rVV10's lattice. In the DFT code each final energy had a search for lower electronic states with collinear spins, which doesn't try every magnetic order. There is no spin–orbit, zero-point or thermal term, and no vibrations were calculated. The free atom is in each method's lowest state, which needn't be the real atom's.", "search": "Each layer has one atom in the face's smallest cell. It was relaxed from several symmetric places on each of the lowest stacks so far. Each method then relaxed the best again from a shifted start with no symmetry, while the other places may be saddles. The face's smallest cell allows nothing with a longer period, such as a slightly denser or looser layer, a dislocation, a ripple, or an alloy or antiferromagnetic order within a layer, any of which could lie lower. The clean face is unreconstructed too, which favours wetting where the real one reconstructs.", "definitions": "A layer's energy is the best stack's with it less the best without it, for each atom, over the unstrained bulk metal. If the first is negative, a whole layer is lower than large islands on this bare surface, so the metal wets it in equilibrium. If it's positive, this pseudomorphic layer alone doesn't wet.", "known_errors": "This method missed our own mark against measurements. In r²SCAN+rVV10 the first layer's sign gave the observed growth in 29 of 35 pairs, and wrongly said 'wets' in 1 and 'does not wet' in 5, while guessing that metals alone are wetted gets 29. Most of the latter misses are cobalt's. Real growth needn't be in equilibrium, and no nitride or carbide was among those pairs. On twelve of their own faces, metals' layers, which should be zero, were within 0.04 eV of it (about 1% of their cohesive energies). The smallest cell can hold a layer that isn't stable. ", "doubts": ["Some of these results are doubtful; see the notes after them."], "layers'_energies_over_the_bulk_metal_eV": {"layer 1": {"r²SCAN+rVV10": -0.03, "PBEsol": 0.02, "rev-vdW-DF2": -0.07, "RPBE": -0.11}, "layer 2": {"r²SCAN+rVV10": 0.66, "PBEsol": 0.63, "rev-vdW-DF2": 0.54, "RPBE": 0.45}, "layer 3": {"r²SCAN+rVV10": 0.26, "PBEsol": 0.26, "rev-vdW-DF2": 0.2, "RPBE": 0.15}}, "agreement_on_the_sign": {"layer 1": "too close to tell, as a value is within 0.04 eV of zero", "layer 2": "all 4 methods agree", "layer 3": "all 4 methods agree"}, "first_layer's_change_of_the_surface_energy_J_per_m2": {"r²SCAN+rVV10": -0.07, "PBEsol": 0.04, "rev-vdW-DF2": -0.14, "RPBE": -0.24}, "first_layer's_binding_against_free_atoms_eV": {"r²SCAN+rVV10": 8.6, "PBEsol": 9.44, "rev-vdW-DF2": 8.78, "RPBE": 7.7}, "free_atom's_unpaired_electrons": {"r²SCAN+rVV10": 4.0, "PBEsol": 4.0, "rev-vdW-DF2": 4.0, "RPBE": 4.0}, "bulk_metal_cohesive_energy_eV": {"r²SCAN+rVV10": 8.56, "PBEsol": 9.46, "rev-vdW-DF2": 8.71, "RPBE": 7.6}, "in_r²SCAN+rVV10": {"surface_cell_ang": [[2.537, -1.465], [0.0, 2.93]], "bulk_metal": "hcp, with a = 2.731 Å and c = 4.309 Å", "principal_strains_of_the_layers_percent": {"against its own hcp (0001)": [7.3, 7.3]}, "clean_slab": {"work_function_eV": 5.23}, "with 1 layer": {"neighbours_beneath_from_the_first_layer_up": ["3 Ta at 2.63 Å, and straight above N at a depth of 3.51 Å"], "top_layer's_other_places_over_this_one_eV": {"3 Ta at 2.64 Å": 0.2, "1 Ta at 2.43 Å, and straight above Ta at a depth of 2.43 Å": 1.34}, "bader_charges_from_the_first_layer_up_e": [-0.64], "Hirshfeld_moments_from_the_first_layer_up_muB": [0.0], "top_layer's_d_band_centre_within_-10_to_8_eV_of_the_Fermi_level_eV": -0.85, "work_function_eV": 4.55, "atoms_ang": ["Ta 0.000 0.000 2.000", "N 0.846 1.465 3.440", "Ta 0.000 0.000 4.880", "N 0.846 1.465 6.314", "Ta 0.000 0.000 7.768", "N 0.846 1.465 9.162", "Ta 0.000 0.000 10.663", "Os 0.846 -1.465 12.677"]}, "with 2 layers": {"neighbours_beneath_from_the_first_layer_up": ["3 Ta at 2.83 Å, and straight above N at a depth of 3.73 Å", "3 Os at 2.59 Å, and straight above Ta at a depth of 4.23 Å"], "bader_charges_from_the_first_layer_up_e": [-0.37, -0.1], "Hirshfeld_moments_from_the_first_layer_up_muB": [0.0, 0.0], "top_layer's_d_band_centre_within_-10_to_8_eV_of_the_Fermi_level_eV": -1.54, "work_function_eV": 4.88, "atoms_ang": ["Ta 0.000 0.000 2.000", "N 0.846 1.465 3.440", "Ta 0.000 0.000 4.880", "N 0.845 1.465 6.321", "Ta -0.001 0.000 7.767", "N 0.845 1.465 9.186", "Ta -0.001 0.000 10.650", "Os 0.844 -1.465 12.915", "Os 2.536 -4.395 14.877"]}, "with 3 layers": {"neighbours_beneath_from_the_first_layer_up": ["3 Ta at 2.84 Å, and straight above N at a depth of 3.74 Å", "3 Os at 2.66 Å, and straight above Ta at a depth of 4.33 Å", "3 Os at 2.59 Å, and straight above Os at a depth of 4.02 Å"], "bader_charges_from_the_first_layer_up_e": [-0.5, 0.12, -0.1], "Hirshfeld_moments_from_the_first_layer_up_muB": [0.0, 0.0, 0.0], "top_layer's_d_band_centre_within_-10_to_8_eV_of_the_Fermi_level_eV": -1.58, "work_function_eV": 5.14, "atoms_ang": ["Ta 0.000 0.000 2.000", "N 0.846 1.465 3.440", "Ta 0.000 0.000 4.880", "N 0.846 1.465 6.319", "Ta 0.001 0.000 7.767", "N 0.847 1.465 9.185", "Ta 0.001 0.000 10.647", "Os 0.847 -1.465 12.926", "Os 2.539 -4.395 14.979", "Os 3.385 -5.860 16.942"]}}, "notes_on_the_results": {"doubts": ["The clean slab is magnetic in r²SCAN+rVV10, which may be an artefact, and the energies there include whatever of that magnetism the metal quenches."]}, "run_times": ["r²SCAN+rVV10 relaxation of a clean slab (7 atoms): 147 s on 16 vCPUs (AMD EPYC).", "r²SCAN+rVV10 relaxation of whole layers, with the search for lower states, in the DFT code, 29 runs (8 to 10 atoms): 372 to 3,341 s each on 8 vCPUs (AMD EPYC, Intel Xeon).", "r²SCAN+rVV10 relaxation of whole layers from a shifted start, with no symmetry, in the DFT code, 3 runs (8 to 10 atoms): 257 to 358 s each on 8 vCPUs (AMD EPYC).", "PBEsol relaxation of a clean slab (7 atoms): 6 s on 16 vCPUs (AMD EPYC).", "PBEsol relaxation of whole layers, with the search for lower states, in the DFT code, 3 runs (8 to 10 atoms): 60 to 278 s each on 8 vCPUs (AMD EPYC).", "PBEsol relaxation of whole layers from a shifted start, with no symmetry, in the DFT code, 3 runs (8 to 10 atoms): 58 to 68 s each on 8 vCPUs (AMD EPYC).", "rev-vdW-DF2 relaxation of a clean slab (7 atoms): 6 s on 16 vCPUs (AMD EPYC).", "rev-vdW-DF2 relaxation of whole layers, with the search for lower states, in the DFT code, 3 runs (8 to 10 atoms): 79 to 274 s each on 8 vCPUs (AMD EPYC).", "rev-vdW-DF2 relaxation of whole layers from a shifted start, with no symmetry, in the DFT code, 3 runs (8 to 10 atoms): 52 to 79 s each on 8 vCPUs (AMD EPYC).", "RPBE relaxation of a clean slab (7 atoms): 6 s on 16 vCPUs (AMD EPYC).", "RPBE relaxation of whole layers, with the search for lower states, in the DFT code, 3 runs (8 to 10 atoms): 65 to 220 s each on 8 vCPUs (AMD EPYC).", "RPBE relaxation of whole layers from a shifted start, with no symmetry, in the DFT code, 3 runs (8 to 10 atoms): 53 to 83 s each on 8 vCPUs (AMD EPYC).", "r²SCAN+rVV10 single point of a clean slab, with the search for lower states, in the DFT code (7 atoms): 174 s on 16 vCPUs (AMD EPYC).", "r²SCAN+rVV10 states of a free atom in the DFT code (1 atoms): 363 s on 8 vCPUs (AMD EPYC).", "r²SCAN+rVV10 relaxation of a bulk metal in the DFT code (2 atoms): 18 s on 8 vCPUs (AMD EPYC).", "PBEsol single point of a clean slab, with the search for lower states, in the DFT code (7 atoms): 39 s on 16 vCPUs (AMD EPYC).", "PBEsol states of a free atom in the DFT code (1 atoms): 35 s on 8 vCPUs (AMD EPYC).", "PBEsol relaxation of a bulk metal in the DFT code (2 atoms): 10 s on 8 vCPUs (AMD EPYC).", "rev-vdW-DF2 single point of a clean slab, with the search for lower states, in the DFT code (7 atoms): 39 s on 16 vCPUs (AMD EPYC).", "rev-vdW-DF2 states of a free atom in the DFT code (1 atoms): 53 s on 8 vCPUs (AMD EPYC).", "rev-vdW-DF2 relaxation of a bulk metal in the DFT code (2 atoms): 13 s on 8 vCPUs (AMD EPYC).", "RPBE single point of a clean slab, with the search for lower states, in the DFT code (7 atoms): 40 s on 16 vCPUs (AMD EPYC).", "RPBE states of a free atom in the DFT code (1 atoms): 70 s on 8 vCPUs (AMD EPYC).", "RPBE relaxation of a bulk metal in the DFT code (2 atoms): 11 s on 8 vCPUs (AMD EPYC)."]}